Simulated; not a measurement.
{"material": "R-3c Ga₂O₃(0001) on R-3m SnSb₂Te₄(0001)", "family": "junctions of semiconductors and insulators", "design": {"substrate": "SnSb2Te4", "film": "Ga2O3 R-3c", "fit": 1}, "method": "One abrupt interface between two stoichiometric slabs in vacuum, at 0 K, with the film strained to the substrate. Indices are on the axes of each space group's standard setting. Each crystal was relaxed beforehand in r²SCAN+rVV10 in VASP. The learned potential PET-MAD ranked its faces and endings, and with D3 chose the arrangement, and but for magnetic metals and some other magnets set the film's thinning and inner displacements and each slab's far face, which DFT holds as they are. r²SCAN+rVV10 in our DFT code (PAW, 480 eV, dipole correction) relaxed up to 6 Å on each side of the interface, and the same atoms of each slab alone, for up to three pairs of endings. The values are those of the pair with the highest work of separation less the cost of its two cuts, which is the potential's less what the bare slabs gain in DFT. Band edges are those of the unstrained bulk crystals in HSE06, plus any spin–orbit shift from r²SCAN in VASP, lined up by the atoms' potentials in each slab's middle, and followed to the interface along any field there.", "check_against_measurements": {"summary": "The valence offsets were compared with published measurements on 103 pairs, whatever face was measured, and the conduction offsets on 40, many of them derived from measured gaps. They were 0.91 and 0.93 eV off (root mean square). Half of the valence offsets were within 0.38 eV, but 19 missed by over 1 eV, and the worst by 3.9 eV. Sorted afterwards, those with a face that is said to be made neutral by a partly filled plane, or with a warning of a field, did no better than predicting no change, and those with a gap of over 6 eV were about 1.2 eV off. The work and the dipole are unchecked. About a fifth of the library was added after this comparison: most of its magnets, ordered alloys and semimetals, every crystal of over 24 atoms, and those with Pr, Nd or a noble gas.", "properties": {"valence offset": {"bar": "missed, with a mean error in a change of 0.92 eV, against a bar of 0.35 and 1.76 for predicting no change", "least_change_taken_as_resolved": "0.95 eV"}, "conduction offset": {"bar": "missed, with a mean error in a change of 0.70 eV, against a bar of 0.35 and 1.42 for predicting no change", "least_change_taken_as_resolved": "0.95 eV"}}}, "known_limit": "Our DFT code often warns that a k-mesh, which is shifted off Γ, lacks the crystal's symmetry. For 107 bulk crystals with that warning, the HSE06 gaps were within 0.1 eV of VASP's. Its effect on the slabs is untested.", "warnings": ["Spin–orbit coupling may close or invert SnSb₂Te₄'s gap, which these edges don't allow for, so they may be out by a few tenths of an eV.", "Nothing tests how far the two crystals would react in time, or whether this interface could be grown. Other faces, endings or oxygen contents can give very different values."], "substrate": {"formula": "SnSb2Te4", "space_group": "R-3m", "lattice_lengths_A": [4.333, 4.333, 42.31], "face": "(0001)", "cells_in_the_ending": 1, "outer_planes_before_relaxing": "Te, Sb at 1.7 Å", "on_the_relaxed_bare_face": "each element's outermost atom lies at a depth of 0.0 Å for Te, 1.7 Å for Sb and 5.5 Å for Sn", "hse06_gap_eV": 0.22, "r2scan_rvv10_gap_without_spin_orbit_coupling_eV": 0.43, "spin_orbit_coupling_included": true, "bare_ionisation_energy_eV": 4.8, "bare_electron_affinity_eV": 4.58}, "film": {"formula": "Ga2O3", "space_group": "R-3c", "lattice_lengths_A": [4.985, 4.985, 13.421], "face": "(0001)", "cells_in_the_ending": 1, "outer_planes_before_relaxing": "Ga, O₃ at 0.8 Å, Ga at 1.6 Å, Ga at 2.2 Å", "on_the_relaxed_bare_face": "each element's outermost atom lies at a depth of 0.0 Å for Ga and 0.1 Å for O", "note": "The lattice lengths are the unstrained crystal's, and the bare levels the strained film's.", "hse06_gap_eV": 4.63, "r2scan_rvv10_gap_without_spin_orbit_coupling_eV": 3.53, "spin_orbit_coupling_included": true, "bare_ionisation_energy_eV": 7.98, "bare_electron_affinity_eV": 3.35}, "fit": "3 cells of Ga₂O₃(0001) on 4 of SnSb₂Te₄(0001), with [01-10] along [1-210], in 65.0 Å² and 176 atoms; the film is strained by +0.4% and +0.4% in the plane and −0.2% along its normal", "values": {"valence_offset_eV": -2.11, "conduction_offset_eV": 2.3, "work_of_separation_J_per_m2": 0.42, "shortest_distance_across_A": 2.88, "interface_dipole_eV": 1.07, "alignment": "straddling (type I), with the lower conduction edge in SnSb₂Te₄ and the higher valence edge in SnSb₂Te₄"}, "standard_errors": {}, "definitions": {"valence_offset_eV": "The film's valence edge less the substrate's.", "conduction_offset_eV": "The film's conduction edge less the substrate's.", "work_of_separation_J_per_m2": "The energy to part the interface into two relaxed slabs, with the film still strained.", "shortest_distance_across_A": "The shortest distance between an atom of the substrate and one of the film.", "interface_dipole_eV": "How far joining raises the film's levels against the substrate's, from where a common vacuum level puts them."}, "search": ["the learned potential PET-MAD, with D3's dispersion, relaxed 32 placings, and has a work of separation of 0.41 J/m² for this one", "SnSb₂Te₄ ends, before relaxing and in one cell of its face, in Te, Sb at 1.7 Å", "Ga₂O₃ ends, before relaxing and in one cell of its face, in Ga, O₃ at 0.8 Å, Ga at 1.6 Å, Ga at 2.2 Å"], "other_endings": [], "bonding": "shortest distance across 2.88 Å (Ga–Te, the film's atom first); contacts within 1.17 times their covalent radii and 0.7 Å of both atoms' shortest: Ga–Te 3.1 per nm² at 2.88–2.92 Å", "structure": {"cell_A": [[8.666, 0.0, 0.0], [-4.333, 7.505, 0.0], [0.0, 0.0, 57.6]], "symbols": "Te Sb Te Sn Te Sb Te Te Sb Te Sn Te Sb Te Te Sb Te Sn Te Sb Te Te Sb Te Sn Te Sb Te Te Sb Te Sn Te Sb Te Te Sb Te Sn Te Sb Te Te Sb Te Sn Te Sb Te Te Sb Te Sn Te Sb Te Ga O O O Ga Ga O O O Ga Ga O O O Ga Ga O O O Ga Ga O O O Ga Ga O O O Ga Ga O O O Ga Ga O O O Ga Ga O O O Ga Ga O O O Ga Ga O O O Ga Ga O O O Ga Ga O O O Ga Ga O O O Ga Ga O O O Ga Ga O O O Ga Ga O O O Ga Ga O O O Ga Ga O O O Ga Ga O O O Ga Ga O O O Ga Ga O O O Ga Ga O O O Ga Ga O O O Ga", "substrate_atoms": 56, "positions_from_the_learned_potential_A": [[2.17, 1.25, 6.84], [0.0, 0.01, 8.5], [-0.0, 2.5, 10.48], [2.17, 1.25, 12.36], [0.0, 0.0, 14.24], [-0.0, 2.5, 16.21], [2.17, 1.25, 17.87], [0.0, 0.0, 20.95], [0.0, 2.5, 22.6], [2.17, 1.25, 24.58], [0.0, 0.0, 26.46], [0.02, 2.49, 28.3], [2.14, 1.24, 30.27], [2.18, 3.78, 31.98], [0.0, 5.01, 6.84], [-2.16, 3.76, 8.5], [-2.17, 6.26, 10.48], [0.0, 5.0, 12.36], [-2.17, 3.75, 14.24], [-2.17, 6.25, 16.21], [-0.0, 5.0, 17.87], [-2.17, 3.75, 20.95], [-2.17, 6.25, 22.6], [-0.0, 5.0, 24.58], [-2.17, 3.75, 26.46], [-2.17, 6.28, 28.3], [0.14, 5.07, 30.29], [0.03, 7.5, 31.96], [6.5, 1.25, 6.84], [4.34, 0.01, 8.5], [4.33, 2.5, 10.48], [6.5, 1.25, 12.36], [4.33, 0.0, 14.24], [4.33, 2.5, 16.21], [6.5, 1.25, 17.87], [4.33, 0.0, 20.95], [4.33, 2.5, 22.6], [6.5, 1.25, 24.58], [4.33, 0.0, 26.46], [4.36, 2.52, 28.33], [6.43, 1.3, 30.36], [6.34, 3.66, 32.05], [4.33, 5.01, 6.84], [2.17, 3.76, 8.5], [2.16, 6.26, 10.48], [4.33, 5.0, 12.36], [2.17, 3.75, 14.24], [2.17, 6.25, 16.21], [4.33, 5.0, 17.87], [2.17, 3.75, 20.95], [2.17, 6.25, 22.6], [4.33, 5.0, 24.58], [2.17, 3.75, 26.46], [2.11, 6.22, 28.36], [4.33, 4.9, 30.35], [0.05, 0.04, 31.92], [0.88, 5.6, 50.76], [-0.62, 4.66, 50.64], [2.44, 4.77, 50.64], [5.15, 4.87, 50.64], [-2.01, 5.6, 49.76], [-0.57, 3.1, 49.4], [-2.01, 4.05, 48.41], [-0.68, 6.38, 48.41], [-3.35, 6.37, 48.41], [0.88, 5.6, 47.55], [-2.01, 5.6, 46.99], [0.87, 7.12, 46.16], [-0.44, 4.84, 46.16], [2.19, 4.84, 46.16], [-0.57, 3.1, 45.34], [0.88, 5.6, 44.75], [-0.57, 6.58, 43.93], [0.75, 3.86, 43.93], [-1.89, 3.86, 43.93], [-2.01, 5.6, 43.11], [-0.57, 3.1, 42.52], [-2.01, 7.12, 41.7], [5.34, 4.84, 41.7], [-0.7, 4.84, 41.7], [0.88, 5.6, 40.88], [-2.01, 5.6, 40.28], [0.87, 4.08, 39.47], [2.2, 6.35, 39.46], [-0.43, 6.37, 39.47], [-0.57, 3.1, 38.66], [0.88, 5.6, 38.09], [-0.56, 4.65, 37.24], [2.42, 4.82, 37.19], [5.1, 4.83, 37.24], [-2.02, 5.6, 36.26], [-0.56, 3.09, 35.91], [-1.95, 4.04, 35.07], [-0.69, 6.43, 34.99], [-3.39, 6.32, 35.0], [0.88, 5.61, 34.93], [5.21, 3.1, 50.76], [3.71, 2.16, 50.64], [6.77, 2.27, 50.64], [0.82, 2.37, 50.64], [2.32, 3.1, 49.76], [3.77, 0.59, 49.4], [2.32, 1.55, 48.41], [3.66, 3.87, 48.41], [0.98, 3.87, 48.41], [5.21, 3.1, 47.55], [2.32, 3.1, 46.99], [5.21, 4.62, 46.16], [3.89, 2.34, 46.16], [6.52, 2.34, 46.16], [3.76, 0.6, 45.34], [5.21, 3.1, 44.75], [3.76, 4.08, 43.93], [5.08, 1.35, 43.93], [2.45, 1.35, 43.93], [2.32, 3.1, 43.11], [3.76, 0.6, 42.52], [2.32, 4.62, 41.7], [1.01, 2.34, 41.7], [3.64, 2.34, 41.7], [5.21, 3.1, 40.88], [2.32, 3.1, 40.28], [5.2, 1.57, 39.46], [-2.14, 3.85, 39.47], [3.89, 3.86, 39.46], [3.76, 0.6, 38.64], [5.21, 3.09, 38.06], [3.75, 2.13, 37.21], [6.77, 2.31, 37.24], [0.78, 2.33, 37.22], [2.32, 3.08, 36.21], [3.75, 0.61, 35.87], [2.36, 1.52, 34.94], [3.65, 3.92, 34.97], [0.93, 3.83, 34.98], [5.23, 3.1, 34.7], [0.88, 0.6, 50.76], [3.71, 7.16, 50.64], [-1.89, 7.27, 50.64], [0.82, 7.37, 50.64], [6.65, 0.59, 49.76], [3.77, 5.6, 49.4], [2.32, 6.55, 48.41], [-0.68, 1.37, 48.41], [5.31, 1.36, 48.41], [0.88, 0.59, 47.55], [6.65, 0.6, 46.99], [0.87, 2.11, 46.16], [3.89, 7.34, 46.16], [-2.14, 7.34, 46.16], [3.76, 5.6, 45.34], [0.88, 0.6, 44.75], [-0.57, 1.58, 43.93], [-3.59, 6.36, 43.93], [2.45, 6.36, 43.93], [6.65, 0.6, 43.11], [3.76, 5.6, 42.52], [6.65, 2.11, 41.7], [1.01, 7.34, 41.7], [3.64, 7.34, 41.7], [0.88, 0.6, 40.88], [6.65, 0.6, 40.28], [-3.46, 6.58, 39.47], [2.19, 1.35, 39.47], [-0.44, 1.36, 39.47], [3.77, 5.6, 38.64], [0.87, 0.6, 38.06], [3.75, 7.14, 37.22], [-1.9, 7.33, 37.23], [0.78, 7.32, 37.19], [6.66, 0.6, 36.23], [3.78, 5.59, 35.88], [2.4, 6.54, 34.95], [-0.7, 1.44, 35.0], [5.26, 1.33, 34.98], [0.85, 0.58, 34.7]], "relaxed_positions_A": [[2.17, 1.25, 6.84], [0.0, 0.01, 8.5], [-0.0, 2.5, 10.48], [2.17, 1.25, 12.36], [0.0, 0.0, 14.24], [0.0, 2.5, 16.21], [2.17, 1.25, 17.87], [0.0, 0.0, 20.95], [0.0, 2.5, 22.6], [2.17, 1.25, 24.58], [0.0, 0.0, 26.46], [0.02, 2.48, 28.33], [2.1, 1.25, 30.28], [2.17, 3.75, 32.0], [0.0, 5.01, 6.84], [-2.16, 3.76, 8.5], [-2.17, 6.26, 10.48], [0.0, 5.0, 12.36], [-2.17, 3.75, 14.24], [-2.17, 6.25, 16.21], [0.0, 5.0, 17.87], [-2.17, 3.75, 20.95], [-2.17, 6.25, 22.6], [0.0, 5.0, 24.58], [-2.17, 3.75, 26.46], [-2.16, 6.25, 28.33], [0.13, 5.1, 30.28], [0.04, 7.49, 31.99], [6.5, 1.25, 6.84], [4.34, 0.01, 8.5], [4.33, 2.5, 10.48], [6.5, 1.25, 12.36], [4.33, 0.0, 14.24], [4.33, 2.5, 16.21], [6.5, 1.25, 17.87], [4.33, 0.0, 20.95], [4.33, 2.5, 22.6], [6.5, 1.25, 24.58], [4.33, 0.0, 26.46], [4.37, 2.51, 28.37], [6.4, 1.3, 30.36], [6.37, 3.66, 32.06], [4.33, 5.01, 6.84], [2.17, 3.76, 8.5], [2.16, 6.26, 10.48], [4.33, 5.0, 12.36], [2.17, 3.75, 14.24], [2.17, 6.25, 16.21], [4.33, 5.0, 17.87], [2.17, 3.75, 20.95], [2.17, 6.25, 22.6], [4.33, 5.0, 24.58], [2.17, 3.75, 26.46], [2.14, 6.22, 28.38], [4.32, 4.91, 30.37], [0.06, 0.03, 31.96], [0.88, 5.6, 50.76], [-0.62, 4.66, 50.63], [2.44, 4.77, 50.63], [5.15, 4.87, 50.63], [-2.01, 5.6, 49.75], [-0.56, 3.1, 49.39], [-2.0, 4.05, 48.4], [-0.67, 6.38, 48.4], [-3.35, 6.37, 48.4], [0.88, 5.6, 47.55], [-2.01, 5.6, 46.98], [0.88, 7.12, 46.15], [-0.44, 4.84, 46.15], [2.2, 4.84, 46.15], [-0.56, 3.1, 45.33], [0.88, 5.6, 44.74], [-0.57, 6.58, 43.92], [0.75, 3.86, 43.92], [-1.88, 3.86, 43.92], [-2.01, 5.6, 43.1], [-0.57, 3.1, 42.51], [-2.01, 7.12, 41.69], [5.34, 4.84, 41.69], [-0.69, 4.84, 41.69], [0.88, 5.6, 40.87], [-2.01, 5.6, 40.28], [0.87, 4.08, 39.47], [2.2, 6.35, 39.46], [-0.43, 6.37, 39.47], [-0.57, 3.1, 38.66], [0.89, 5.6, 38.09], [-0.56, 4.66, 37.24], [2.42, 4.82, 37.19], [5.1, 4.84, 37.25], [-2.01, 5.61, 36.26], [-0.56, 3.09, 35.91], [-1.95, 4.04, 35.08], [-0.69, 6.43, 35.0], [-3.38, 6.32, 35.02], [0.89, 5.61, 34.96], [5.21, 3.1, 50.76], [3.71, 2.16, 50.63], [6.78, 2.27, 50.63], [0.82, 2.37, 50.63], [2.33, 3.1, 49.75], [3.77, 0.6, 49.39], [2.33, 1.55, 48.4], [3.66, 3.88, 48.4], [0.98, 3.87, 48.4], [5.21, 3.1, 47.55], [2.32, 3.1, 46.98], [5.21, 4.62, 46.15], [3.9, 2.34, 46.15], [6.53, 2.34, 46.15], [3.77, 0.6, 45.33], [5.21, 3.1, 44.74], [3.77, 4.08, 43.92], [5.08, 1.36, 43.92], [2.45, 1.36, 43.92], [2.32, 3.1, 43.1], [3.77, 0.6, 42.51], [2.32, 4.62, 41.69], [1.01, 2.34, 41.69], [3.64, 2.34, 41.69], [5.21, 3.1, 40.87], [2.32, 3.1, 40.28], [5.2, 1.57, 39.46], [-2.14, 3.85, 39.47], [3.89, 3.86, 39.46], [3.76, 0.6, 38.64], [5.21, 3.09, 38.06], [3.75, 2.14, 37.21], [6.77, 2.31, 37.25], [0.78, 2.34, 37.23], [2.33, 3.08, 36.21], [3.76, 0.61, 35.87], [2.36, 1.52, 34.95], [3.66, 3.92, 34.98], [0.93, 3.83, 34.99], [5.24, 3.1, 34.69], [0.88, 0.6, 50.76], [3.71, 7.16, 50.63], [-1.89, 7.27, 50.63], [0.82, 7.37, 50.63], [6.66, 0.6, 49.75], [3.77, 5.6, 49.39], [2.33, 6.55, 48.4], [-0.67, 1.37, 48.4], [5.32, 1.37, 48.4], [0.88, 0.6, 47.55], [6.66, 0.6, 46.98], [0.88, 2.12, 46.15], [3.9, 7.34, 46.15], [-2.14, 7.34, 46.15], [3.77, 5.6, 45.33], [0.88, 0.6, 44.74], [-0.57, 1.58, 43.92], [-3.58, 6.36, 43.92], [2.45, 6.36, 43.92], [6.66, 0.6, 43.1], [3.77, 5.6, 42.51], [6.66, 2.12, 41.69], [1.01, 7.34, 41.69], [3.64, 7.34, 41.69], [0.88, 0.6, 40.87], [6.66, 0.6, 40.28], [-3.46, 6.58, 39.47], [2.2, 1.35, 39.47], [-0.43, 1.36, 39.47], [3.78, 5.6, 38.64], [0.87, 0.6, 38.06], [3.76, 7.14, 37.23], [-1.89, 7.33, 37.23], [0.79, 7.32, 37.19], [6.66, 0.6, 36.23], [3.78, 5.59, 35.88], [2.4, 6.54, 34.96], [-0.69, 1.44, 35.01], [5.27, 1.34, 34.98], [0.86, 0.58, 34.68]], "largest_force_eV_per_A": 0.073}, "run_times": ["structure search with the learned potential PET-MAD and D3 (176 atoms): 564 s on 16 vCPUs (AMD EPYC).", "r²SCAN+rVV10 potentials and edges of a bulk crystal in our DFT code, 2 runs (7 to 10 atoms): 5 to 6 s each on 16 vCPUs (AMD EPYC).", "HSE06 band edges of a bulk crystal in our DFT code, 2 runs (7 to 10 atoms): 7 to 11 s each on 16 vCPUs (AMD EPYC).", "r²SCAN+rVV10 relaxation of a slab in our DFT code, 3 runs (56 to 176 atoms): 40 to 229 s each on 16 vCPUs (AMD EPYC, Intel Xeon).", "r²SCAN+rVV10 single point of a slab in our DFT code, 3 runs (56 to 176 atoms): 35 to 459 s each on 16 vCPUs (AMD EPYC)."]}